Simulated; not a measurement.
{"title": "Ordered monolayers of R–PO(OH)₂ (R = undec-10-enyl) on bare Au(111)", "method": "Plane-wave PAW DFT in VASP 6.6.1, at 0 K with no vibrations. rev-vdW-DF2 relaxed the structures, and r²SCAN+rVV10, optB88-vdW and BEEF-vdW are single points on those. The three vdW-DFs use VASP's recommended PAW datasets at 500 eV, and r²SCAN+rVV10 harder ones at 600 eV. The single points have real-space projectors, a dipole correction and on a metal a finer mesh of k-points than the relaxations. Smearing is Gaussian, of 0.15 eV on a metal and otherwise 0.03, and energies are extrapolated to none. At each density, rigid molecules with extended chains were packed from random starts, the learned potential PET-MAD-S with D3 relaxed and varied the best of those, and DFT relaxed the lowest few. The free molecule is the lowest of up to four conformers, with its chain extended. A second search on the potential began from the lowest arrangements of the heads and their protons that it had found with ethyl tails.", "known_errors": "This kind of calculation missed our marks against measured monolayers, each of which was compared at its measured density, or else at the one with the lowest energy per molecule. For 33 layers the change of work function was off by 0.5 to 0.6 eV (69 to 87%, by the functional), mostly too negative, which is about as poor as guessing one value. Only 8 of those were measured from a clean face, and there rev-vdW-DF2 was off by 0.4 eV (56%). The tilts of 22 were off by 23° (109%), mostly too large. The thicknesses of 13 were off by 18%, and the densities of 18 by 19%, both mostly too small. The energies are unchecked. A second, harder search of 55 random layers found a packing over 0.1 eV lower for 3 of them, by up to 0.3 eV (16%). It moved their changes of work function, which depend strongly on the packing, by about 0.14 eV (12%) on average, and by up to 1.6 eV. Finer k-points moved 16 layers' energies by at most 0.02 eV (0.3% on average). The layer is a perfect crystal with at most three molecules in its cell, on a flat face. So small a cell can space the heads unevenly, which overstates a layer's crowding. A real layer has disordered chains, domains and pinholes, and may rebuild the face, as thiolates do on Cu, Ag and Au by binding adatoms. The search started from the stated form of the head, with acidic protons free to move, so another form may be lower. No barrier to forming the layer, or to its falling apart, was calculated. The energies leave out the entropy that a gas loses on binding, and any solvent, so they don't by themselves say which density forms. ", "face": {"name": "bare Au(111)", "made": "The slab was cut from the bulk crystal, with 4 atomic layers. The lowest 2 are held at the bulk's places. It keeps the lattice constants of r²SCAN+rVV10, and was relaxed again in each layer's own cell.", "caveat": "The slab lacks the real face's herringbone reconstruction."}, "molecule": {"formula": "C₁₁H₂₃O₃P", "smiles": "OP(=O)(O)CCCCCCCCCC=C", "R": "undec-10-enyl"}, "equation": "R–PO(OH)₂ → RPO₃H* + ½ H₂", "notation": "* marks what is on the face, and a negative energy is downhill from the clean face and the gas. A tilt is from the face's normal, and the thickness runs from the clean face's highest atom to each molecule's highest, both other than H, and is averaged over the cell's molecules. The change of work function is that of the vacuum level over the face, against that under the slab.", "layers": [{"molecules_per_nm²": 4.58, "area_per_molecule_Å²": 21.8, "molecules_in_the_cell": 1, "k_points": "9×9", "energy_of_the_equation_per_molecule_eV": {"rev-vdW-DF2": -1.26, "r²SCAN+rVV10": -1.44, "optB88-vdW": -1.74, "BEEF-vdW": -0.63}, "energy_per_area_in_rev-vdW-DF2_eV_per_nm²": -5.8, "change_of_work_function_eV": {"rev-vdW-DF2": -0.85, "r²SCAN+rVV10": -0.67, "optB88-vdW": -0.8, "BEEF-vdW": -0.59}, "work_function_of_the_clean_slab_eV": {"rev-vdW-DF2": 5.44, "r²SCAN+rVV10": 5.25, "optB88-vdW": 5.46, "BEEF-vdW": 5.34}, "tilt_of_each_tail_degrees": [37], "thickness_Å": 14.5, "gauche_bonds_within_the_cell's_tails": 0, "each_molecule's_bonds_to_the_face_Å": ["O–Au 2.21, O–Au 2.34"], "packings_relaxed_with_the_potential": 215, "DFT's_other_packings_above_it_eV_per_molecule": [0.0, 0.05]}, {"molecules_per_nm²": 3.92, "area_per_molecule_Å²": 25.5, "molecules_in_the_cell": 2, "k_points": "4×9", "energy_of_the_equation_per_molecule_eV": {"rev-vdW-DF2": -1.18, "r²SCAN+rVV10": -1.35, "optB88-vdW": -1.64, "BEEF-vdW": -0.6}, "energy_per_area_in_rev-vdW-DF2_eV_per_nm²": -4.6, "change_of_work_function_eV": {"rev-vdW-DF2": -0.62, "r²SCAN+rVV10": -0.47, "optB88-vdW": -0.59, "BEEF-vdW": -0.37}, "work_function_of_the_clean_slab_eV": {"rev-vdW-DF2": 5.49, "r²SCAN+rVV10": 5.3, "optB88-vdW": 5.51, "BEEF-vdW": 5.39}, "tilt_of_each_tail_degrees": [46, 48], "thickness_Å": 13.2, "gauche_bonds_within_the_cell's_tails": 0, "each_molecule's_bonds_to_the_face_Å": ["O–Au 2.20, O–Au 2.38", "O–Au 2.20, O–Au 2.41"], "packings_relaxed_with_the_potential": 236, "DFT's_other_packings_above_it_eV_per_molecule": [0.05, 0.08, 0.09]}, {"molecules_per_nm²": 3.43, "area_per_molecule_Å²": 29.1, "molecules_in_the_cell": 1, "k_points": "7×8", "energy_of_the_equation_per_molecule_eV": {"rev-vdW-DF2": -1.23, "r²SCAN+rVV10": -1.37, "optB88-vdW": -1.68, "BEEF-vdW": -0.7}, "energy_per_area_in_rev-vdW-DF2_eV_per_nm²": -4.2, "change_of_work_function_eV": {"rev-vdW-DF2": -0.65, "r²SCAN+rVV10": -0.51, "optB88-vdW": -0.62, "BEEF-vdW": -0.42}, "work_function_of_the_clean_slab_eV": {"rev-vdW-DF2": 5.46, "r²SCAN+rVV10": 5.26, "optB88-vdW": 5.48, "BEEF-vdW": 5.35}, "tilt_of_each_tail_degrees": [54], "thickness_Å": 11.7, "gauche_bonds_within_the_cell's_tails": 0, "each_molecule's_bonds_to_the_face_Å": ["O–Au 2.25, O–Au 2.33"], "packings_relaxed_with_the_potential": 240, "DFT's_other_packings_above_it_eV_per_molecule": [0.11, 0.17]}], "between_the_densities": {"molecules_per_nm²_with_the_lowest_energy_per_molecule": {"rev-vdW-DF2": 4.58, "r²SCAN+rVV10": 4.58, "optB88-vdW": 4.58, "BEEF-vdW": 3.43}, "one_density_is_within_0.05_eV_of_the_lowest_in_every_method": false, "energy_of_each_added_molecule_eV": {"from 3.43 to 3.92 per nm²": {"rev-vdW-DF2": -0.9, "r²SCAN+rVV10": -1.2, "optB88-vdW": -1.4, "BEEF-vdW": 0.1}, "from 3.92 to 4.58 per nm²": {"rev-vdW-DF2": -1.7, "r²SCAN+rVV10": -2.0, "optB88-vdW": -2.3, "BEEF-vdW": -0.8}}, "note": "An added molecule's energy is a small difference between two layers, which magnifies their errors several times."}, "structure_of_one_layer": {"molecules_per_nm²": 4.58, "cell_Å": [[-0.0, 5.022, 0.0], [-4.349, -2.511, 0.0], [0.0, 0.0, 42.0]], "atoms_Å": ["Au -2.90 1.67 1.00 held", "Au -1.45 0.84 3.37 held", "Au -0.01 0.01 5.77", "Au -2.88 1.68 8.10", "Au -1.45 -0.84 1.00 held", "Au 0.00 3.35 3.37 held", "Au -2.90 -0.01 5.75", "Au -1.41 -0.83 8.11", "Au 0.00 1.67 1.00 held", "Au -2.90 -1.67 3.37 held", "Au -1.43 2.51 5.75", "Au 0.02 1.68 8.16", "O -4.20 -0.70 10.49", "P -2.80 -0.35 10.99", "O -1.61 -1.02 10.30", "O -2.60 1.25 10.90", "C -2.68 -0.80 12.74", "C -1.33 -0.42 13.36", "C -1.13 -1.03 14.75", "C 0.19 -0.65 15.40", "C 0.41 -1.30 16.76", "C 1.74 -0.92 17.42", "C 1.95 -1.58 18.78", "C 3.26 -1.17 19.46", "C 3.43 -1.81 20.84", "C 4.71 -1.41 21.52", "C 4.78 -0.75 22.68", "H -1.63 1.52 10.83", "H -2.83 -1.89 12.77", "H -3.52 -0.33 13.28", "H -0.52 -0.74 12.69", "H -1.25 0.69 13.43", "H -1.97 -0.73 15.41", "H -1.20 -2.14 14.67", "H 1.03 -0.92 14.72", "H 0.25 0.45 15.50", "H -0.42 -1.03 17.44", "H 0.36 -2.40 16.66", "H 1.78 0.19 17.54", "H 2.57 -1.18 16.74", "H 1.11 -1.33 19.45", "H 1.92 -2.68 18.66", "H 3.30 -0.07 19.56", "H 4.12 -1.45 18.81", "H 3.41 -2.91 20.73", "H 2.57 -1.54 21.48", "H 5.64 -1.67 21.00", "H 3.88 -0.47 23.23", "H 5.74 -0.48 23.13"]}, "run_times": ["rev-vdW-DF2 relaxation of a molecule in VASP, with the learned potential PET-MAD-S choosing the steps, 3 runs (38 atoms): 414 to 546 s each on 32 vCPUs (AMD EPYC, Intel Xeon).", "single points of a molecule in VASP, in rev-vdW-DF2, optB88-vdW, BEEF-vdW (38 atoms): 464 s on 32 vCPUs (AMD EPYC).", "single points of a molecule in VASP, in r²SCAN+rVV10 (38 atoms): 563 s on 32 vCPUs (AMD EPYC).", "rev-vdW-DF2 relaxation of a molecule in VASP, with the learned potential PET-MAD-S choosing the steps (2 atoms): 160 s on 8 vCPUs (AMD EPYC).", "single points of a molecule in VASP, in rev-vdW-DF2, optB88-vdW, BEEF-vdW (2 atoms): 206 s on 8 vCPUs (AMD EPYC).", "single points of a molecule in VASP, in r²SCAN+rVV10 (2 atoms): 183 s on 8 vCPUs (AMD EPYC).", "search over packings with the learned potential PET-MAD-S and D3, 12 runs (24 to 53 atoms): 103 to 538 s each on 16 vCPUs (AMD EPYC, Intel Xeon).", "rev-vdW-DF2 relaxation in VASP, with the learned potential PET-MAD-S choosing the steps, 9 runs (12 to 49 atoms): 324 to 1,816 s each on 16 vCPUs (AMD EPYC, Intel Xeon).", "single points in VASP, in rev-vdW-DF2, optB88-vdW, BEEF-vdW, 4 runs (12 to 49 atoms): 998 to 2,439 s each on 16 vCPUs (AMD EPYC, Intel Xeon).", "single points in VASP, in r²SCAN+rVV10, 6 runs (12 to 102 atoms): 1,267 to 5,496 s each on 32 vCPUs (AMD EPYC, Intel Xeon).", "single points in VASP, in rev-vdW-DF2, with spin (49 atoms): 855 s on 16 vCPUs (Intel Xeon).", "search over packings with the learned potential PET-MAD-S and D3, 6 runs (52 to 102 atoms): 321 to 762 s each on 32 vCPUs (AMD EPYC).", "rev-vdW-DF2 relaxation in VASP, with the learned potential PET-MAD-S choosing the steps, 8 runs (53 to 102 atoms): 795 to 4,829 s each on 32 vCPUs (AMD EPYC, Intel Xeon).", "single points in VASP, in rev-vdW-DF2, optB88-vdW, BEEF-vdW, 2 runs (53 to 102 atoms): 1,156 to 2,821 s each on 32 vCPUs (AMD EPYC).", "single points in VASP, in rev-vdW-DF2, with spin, 2 runs (53 to 102 atoms): 483 to 871 s each on 32 vCPUs (AMD EPYC)."]}